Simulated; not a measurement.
{"material": "F-43m ZnSe(110) on R32 Ga₇Te₁₀(01-12)", "family": "junctions of semiconductors and insulators", "design": {"substrate": "Ga7Te10", "film": "ZnSe", "fit": 1}, "method": "One abrupt interface between two stoichiometric slabs in vacuum, at 0 K, with the film strained to the substrate. Indices are on the axes of each space group's standard setting. Each crystal was relaxed beforehand in r²SCAN+rVV10 in VASP. The learned potential PET-MAD ranked its faces and endings, and with D3 chose the arrangement, and but for magnetic metals and some other magnets set the film's thinning and inner displacements and each slab's far face, which DFT holds as they are. r²SCAN+rVV10 in our DFT code (PAW, 480 eV, dipole correction) relaxed up to 6 Å on each side of the interface, and the same atoms of each slab alone, for up to three pairs of endings. The values are those of the pair with the highest work of separation less the cost of its two cuts, which is the potential's less what the bare slabs gain in DFT. Band edges are those of the unstrained bulk crystals in HSE06, plus any spin–orbit shift from r²SCAN in VASP, lined up by the atoms' potentials in each slab's middle, and followed to the interface along any field there.", "check_against_measurements": {"summary": "The valence offsets were compared with published measurements on 103 pairs, whatever face was measured, and the conduction offsets on 40, many of them derived from measured gaps. They were 0.91 and 0.93 eV off (root mean square). Half of the valence offsets were within 0.38 eV, but 19 missed by over 1 eV, and the worst by 3.9 eV. Sorted afterwards, those with a face that is said to be made neutral by a partly filled plane, or with a warning of a field, did no better than predicting no change, and those with a gap of over 6 eV were about 1.2 eV off. The work and the dipole are unchecked. About a fifth of the library was added after this comparison: most of its magnets, ordered alloys and semimetals, every crystal of over 24 atoms, and those with Pr, Nd or a noble gas.", "properties": {"valence offset": {"bar": "missed, with a mean error in a change of 0.92 eV, against a bar of 0.35 and 1.76 for predicting no change", "least_change_taken_as_resolved": "0.95 eV"}, "conduction offset": {"bar": "missed, with a mean error in a change of 0.70 eV, against a bar of 0.35 and 1.42 for predicting no change", "least_change_taken_as_resolved": "0.95 eV"}}}, "known_limit": "Our DFT code often warns that a k-mesh, which is shifted off Γ, lacks the crystal's symmetry. For 107 bulk crystals with that warning, the HSE06 gaps were within 0.1 eV of VASP's. Its effect on the slabs is untested.", "warnings": ["Only those faces of Ga₇Te₁₀ that have small cells were tried, so it may have one of lower energy.", "Nothing tests how far the two crystals would react in time, or whether this interface could be grown. Other faces, endings or oxygen contents can give very different values."], "caution": "Some of these results are doubtful; see the notes after them.", "substrate": {"formula": "Ga7Te10", "space_group": "R32", "lattice_lengths_A": [14.383, 14.383, 17.891], "face": "(01-12)", "cells_in_the_ending": 1, "outer_planes_before_relaxing": "Te, Ga₂Te at 0.7 Å, GaTe at 1.1 Å, Te₂ at 1.6 Å (the cut goes through a plane of Te₂, and leaves it partly filled, with Te)", "on_the_relaxed_bare_face": "each element's outermost atom lies at a depth of 0.0 Å for Te and 0.6 Å for Ga", "hse06_gap_eV": 1.49, "r2scan_rvv10_gap_without_spin_orbit_coupling_eV": 1.15, "spin_orbit_coupling_included": true, "bare_ionisation_energy_eV": 5.35, "bare_electron_affinity_eV": 3.87}, "film": {"formula": "ZnSe", "space_group": "F-43m", "lattice_lengths_A": [5.645, 5.645, 5.645], "face": "(110)", "cells_in_the_ending": 1, "outer_planes_before_relaxing": "ZnSe, ZnSe at 2.0 Å", "on_the_relaxed_bare_face": "each element's outermost atom lies at a depth of 0.0 Å for Se and 0.6 Å for Zn", "note": "The lattice lengths are the unstrained crystal's, and the bare levels the strained film's.", "hse06_gap_eV": 2.34, "r2scan_rvv10_gap_without_spin_orbit_coupling_eV": 1.87, "spin_orbit_coupling_included": true, "bare_ionisation_energy_eV": 6.16, "bare_electron_affinity_eV": 3.82}, "fit": "6 cells of ZnSe(110) on 1 of Ga₇Te₁₀(01-12), with [1-1-1] along [01-1-1], in 147.0 Å² and 256 atoms; the film is strained by +4.6% and +4.0% in the plane and −2.5% along its normal", "values": {"valence_offset_eV": -1.06, "conduction_offset_eV": -0.21, "work_of_separation_J_per_m2": 0.31, "shortest_distance_across_A": 2.49, "interface_dipole_eV": -0.25, "alignment": "staggered (type II), with the lower conduction edge in ZnSe and the higher valence edge in Ga₇Te₁₀"}, "standard_errors": {"valence_offset_eV": 0.1, "conduction_offset_eV": 0.1, "interface_dipole_eV": 0.1}, "definitions": {"valence_offset_eV": "The film's valence edge less the substrate's.", "conduction_offset_eV": "The film's conduction edge less the substrate's.", "work_of_separation_J_per_m2": "The energy to part the interface into two relaxed slabs, with the film still strained.", "shortest_distance_across_A": "The shortest distance between an atom of the substrate and one of the film.", "interface_dipole_eV": "How far joining raises the film's levels against the substrate's, from where a common vacuum level puts them.", "standard_errors": "Rough allowances for tied endings, a field in a slab, charge in r²SCAN's bands or a semimetal's gap on the k-mesh. They aren't statistical, and leave out the method's own error."}, "search": ["the learned potential PET-MAD, with D3's dispersion, relaxed 32 placings, and has a work of separation of 0.34 J/m² for this one", "Ga₇Te₁₀ ends, before relaxing and in one cell of its face, in Te, Ga₂Te at 0.7 Å, GaTe at 1.1 Å, Te₂ at 1.6 Å (the cut goes through a plane of Te₂, and leaves it partly filled, with Te)", "ZnSe ends, before relaxing and in one cell of its face, in ZnSe, ZnSe at 2.0 Å"], "other_endings": [], "bonding": "shortest distance across 2.49 Å (Se–Ga, the film's atom first); contacts within 1.17 times their covalent radii and 0.7 Å of both atoms' shortest: Se–Ga 2.0 per nm² at 2.49–2.53 Å, Zn–Te 2.7 per nm² at 2.58–2.92 Å", "structure": {"cell_A": [[10.224, 0.0, 0.0], [0.0, 14.383, 0.0], [0.0, 0.0, 61.44]], "symbols": "Te Ga Ga Te Ga Te Te Te Te Ga Te Te Te Ga Te Ga Ga Ga Ga Te Ga Te Te Te Ga Te Te Te Te Ga Te Ga Ga Te Te Ga Ga Te Ga Te Te Te Te Ga Te Te Te Ga Te Ga Ga Ga Ga Te Ga Te Te Te Ga Te Te Te Te Ga Te Ga Ga Te Te Ga Ga Te Ga Te Te Te Te Ga Te Te Te Ga Te Ga Ga Ga Ga Te Ga Te Te Te Ga Te Te Te Te Ga Te Ga Ga Te Te Ga Ga Te Ga Te Te Te Te Ga Te Te Te Ga Te Ga Ga Ga Ga Te Ga Te Te Te Ga Te Te Te Te Ga Te Ga Ga Te Zn Se Zn Se Zn Se Zn Se Zn Se Zn Se Zn Se Zn Se Zn Se Zn Se Zn Se Zn Se Zn Se Zn Se Zn Se Zn Se Zn Se Zn Se Zn Se Zn Se Zn Se Zn Se Zn Se Zn Se Zn Se Zn Se Zn Se Zn Se Zn Se Zn Se Zn Se Zn Se Zn Se Zn Se Zn Se Zn Se Zn Se Zn Se Zn Se Zn Se Zn Se Zn Se Zn Se Zn Se Zn Se Zn Se Zn Se Zn Se Zn Se Zn Se Zn Se Zn Se Zn Se Zn Se Zn Se Zn Se Zn Se Zn Se Zn Se Zn Se", "substrate_atoms": 136, "positions_from_the_learned_potential_A": [[0.3, 5.99, 6.81], [9.06, 10.29, 7.92], [4.65, 3.67, 7.71], [7.86, 12.61, 7.64], [9.47, 0.11, 8.5], [7.32, 8.45, 8.03], [8.71, 2.45, 8.05], [4.73, 0.68, 8.41], [1.29, 10.12, 8.31], [1.19, 7.51, 8.56], [3.77, 7.21, 9.15], [2.02, 3.57, 9.28], [4.52, 11.44, 9.78], [6.68, 1.88, 9.63], [1.13, 13.74, 10.09], [6.94, 12.2, 10.19], [2.99, 1.35, 10.27], [8.12, 8.37, 10.5], [3.73, 4.99, 10.62], [10.02, 6.6, 10.76], [4.26, 9.13, 10.91], [6.25, 4.32, 10.46], [8.83, 10.8, 11.44], [7.22, 0.08, 11.56], [9.83, 0.29, 12.1], [9.84, 2.92, 12.15], [6.19, 7.91, 12.27], [2.18, 9.57, 12.55], [3.7, 1.23, 12.78], [1.04, 7.19, 13.01], [3.05, 5.44, 13.17], [7.16, 10.14, 13.4], [1.98, 3.02, 13.41], [0.32, 13.11, 14.02], [5.43, 11.93, 14.02], [8.88, 3.02, 14.63], [3.7, 10.14, 14.64], [7.81, 5.44, 14.86], [9.82, 7.19, 15.02], [7.16, 1.23, 15.26], [8.68, 9.57, 15.49], [4.67, 7.91, 15.77], [1.01, 2.89, 15.89], [1.06, 0.24, 15.97], [3.67, 0.0, 16.46], [2.02, 10.77, 16.62], [4.48, 4.23, 17.01], [6.59, 9.16, 17.1], [0.92, 6.57, 17.26], [6.93, 4.98, 17.35], [2.8, 8.41, 17.61], [7.96, 1.22, 17.69], [3.83, 12.18, 17.96], [9.83, 13.76, 18.04], [4.17, 1.97, 18.2], [6.27, 11.42, 18.29], [8.73, 3.58, 18.69], [7.08, 7.19, 18.84], [9.69, 7.43, 19.33], [9.75, 10.08, 19.41], [6.09, 0.72, 19.53], [2.08, 2.37, 19.81], [3.6, 8.42, 20.04], [0.93, 0.0, 20.28], [2.95, 12.63, 20.44], [7.05, 2.95, 20.66], [1.88, 10.21, 20.67], [0.21, 5.92, 21.28], [5.32, 4.74, 21.28], [8.77, 10.21, 21.9], [3.6, 2.95, 21.91], [7.7, 12.63, 22.13], [9.72, 0.0, 22.29], [7.05, 8.42, 22.52], [8.57, 2.37, 22.76], [4.56, 0.72, 23.03], [0.9, 10.08, 23.15], [0.96, 7.43, 23.24], [3.57, 7.19, 23.73], [1.92, 3.58, 23.88], [4.37, 11.42, 24.27], [6.48, 1.97, 24.37], [0.82, 13.76, 24.53], [6.82, 12.18, 24.61], [2.69, 1.22, 24.87], [7.85, 8.41, 24.96], [3.72, 4.98, 25.22], [9.72, 6.57, 25.3], [4.06, 9.16, 25.47], [6.17, 4.23, 25.56], [8.62, 10.77, 25.95], [6.98, 0.0, 26.1], [9.59, 0.24, 26.6], [9.64, 2.89, 26.68], [5.98, 7.91, 26.8], [1.97, 9.57, 27.08], [3.49, 1.23, 27.31], [0.83, 7.19, 27.55], [2.84, 5.44, 27.7], [6.94, 10.14, 27.93], [1.77, 3.02, 27.94], [0.11, 13.11, 28.55], [5.22, 11.93, 28.55], [8.66, 3.02, 29.16], [3.49, 10.14, 29.17], [7.59, 5.44, 29.4], [9.61, 7.19, 29.55], [6.95, 1.23, 29.79], [8.47, 9.57, 30.02], [4.55, 7.89, 30.15], [0.77, 2.85, 30.42], [0.85, 0.18, 30.57], [3.39, 0.17, 31.24], [1.83, 10.78, 31.16], [4.26, 4.0, 31.2], [6.33, 9.22, 31.6], [0.76, 6.53, 31.8], [6.58, 5.01, 31.81], [2.64, 8.38, 31.9], [7.58, 1.26, 32.31], [3.71, 12.24, 32.33], [9.4, 13.62, 32.52], [3.74, 2.53, 33.35], [6.11, 11.46, 32.82], [8.4, 3.7, 33.21], [6.93, 7.27, 33.38], [9.47, 7.84, 33.46], [9.79, 10.02, 34.82], [5.8, 0.95, 34.31], [1.24, 2.3, 34.36], [3.58, 8.22, 34.23], [0.69, 14.13, 34.61], [2.89, 12.63, 34.91], [6.43, 3.47, 34.95], [2.2, 10.09, 35.14], [4.22, 4.83, 34.78], [7.8, 2.77, 54.04], [10.13, 3.08, 54.63], [4.14, 4.31, 52.65], [6.66, 4.35, 52.61], [7.55, 3.11, 50.63], [6.67, 0.75, 50.66], [4.14, 4.31, 48.71], [6.66, 4.36, 48.71], [7.54, 3.12, 46.77], [6.66, 0.76, 46.77], [4.14, 4.31, 44.82], [6.66, 4.36, 44.82], [7.54, 3.12, 42.88], [6.66, 0.76, 42.88], [4.17, 4.35, 40.94], [6.71, 4.35, 40.9], [7.76, 2.96, 39.1], [6.72, 0.72, 39.05], [4.17, 4.1, 37.25], [6.78, 4.23, 37.26], [7.8, 9.96, 54.04], [10.13, 10.27, 54.63], [4.14, 11.5, 52.65], [6.66, 11.55, 52.61], [7.55, 10.3, 50.63], [6.67, 7.94, 50.66], [4.14, 11.51, 48.71], [6.66, 11.55, 48.71], [7.54, 10.31, 46.77], [6.66, 7.95, 46.77], [4.14, 11.51, 44.82], [6.66, 11.55, 44.82], [7.54, 10.31, 42.88], [6.66, 7.95, 42.88], [4.09, 11.47, 40.97], [6.6, 11.54, 40.95], [7.39, 10.4, 38.92], [6.61, 7.96, 38.9], [4.23, 11.65, 37.33], [6.6, 11.51, 36.87], [0.98, 5.17, 54.04], [3.31, 5.48, 54.63], [7.55, 6.71, 52.65], [10.07, 6.75, 52.61], [0.74, 5.51, 50.63], [10.08, 3.15, 50.66], [7.54, 6.71, 48.71], [10.07, 6.75, 48.71], [0.73, 5.51, 46.77], [10.07, 3.16, 46.77], [7.54, 6.71, 44.82], [10.07, 6.75, 44.82], [0.73, 5.51, 42.88], [10.07, 3.16, 42.88], [7.53, 6.73, 40.93], [10.05, 6.75, 40.88], [0.73, 5.51, 38.93], [10.22, 3.12, 38.92], [7.82, 6.43, 37.48], [10.11, 6.61, 36.88], [0.98, 12.36, 54.04], [3.31, 12.67, 54.63], [7.55, 13.9, 52.65], [10.07, 13.94, 52.61], [0.74, 12.7, 50.63], [10.08, 10.34, 50.66], [7.54, 13.9, 48.71], [10.07, 13.94, 48.71], [0.73, 12.7, 46.77], [10.07, 10.35, 46.77], [7.54, 13.9, 44.82], [10.07, 13.94, 44.82], [0.73, 12.7, 42.88], [10.07, 10.35, 42.88], [7.57, 13.85, 41.0], [10.08, 13.94, 40.9], [0.7, 12.7, 38.93], [9.87, 10.42, 39.03], [7.59, 13.61, 37.38], [9.99, 14.05, 36.95], [4.39, 7.57, 54.04], [6.72, 7.88, 54.63], [0.74, 9.1, 52.65], [3.25, 9.15, 52.61], [4.14, 7.91, 50.63], [3.26, 5.54, 50.66], [0.73, 9.11, 48.71], [3.25, 9.15, 48.71], [4.14, 7.91, 46.77], [3.25, 5.55, 46.77], [0.73, 9.11, 44.82], [3.25, 9.15, 44.82], [4.14, 7.91, 42.88], [3.25, 5.55, 42.88], [0.69, 9.12, 40.92], [3.23, 9.12, 40.93], [4.09, 7.87, 38.96], [3.24, 5.56, 38.97], [0.36, 8.95, 37.26], [2.87, 9.54, 37.48], [4.39, 0.37, 54.04], [6.72, 0.69, 54.63], [0.74, 1.91, 52.65], [3.25, 1.96, 52.61], [4.14, 0.71, 50.63], [3.26, 12.74, 50.66], [0.73, 1.92, 48.71], [3.25, 1.96, 48.71], [4.14, 0.72, 46.77], [3.25, 12.75, 46.77], [0.73, 1.92, 44.82], [3.25, 1.96, 44.82], [4.14, 0.72, 42.88], [3.25, 12.75, 42.88], [0.77, 1.92, 40.95], [3.27, 2.02, 41.02], [4.19, 0.74, 39.17], [3.19, 12.86, 39.12], [1.15, 1.96, 37.06], [3.55, 1.76, 37.15]], "relaxed_positions_A": [[0.3, 5.99, 6.81], [9.06, 10.29, 7.92], [4.65, 3.67, 7.71], [7.86, 12.61, 7.64], [9.47, 0.11, 8.5], [7.32, 8.45, 8.03], [8.71, 2.45, 8.05], [4.73, 0.68, 8.41], [1.29, 10.12, 8.31], [1.19, 7.51, 8.56], [3.77, 7.21, 9.15], [2.02, 3.57, 9.28], [4.52, 11.44, 9.78], [6.68, 1.88, 9.63], [1.13, 13.74, 10.09], [6.94, 12.2, 10.19], [2.99, 1.35, 10.27], [8.12, 8.37, 10.5], [3.73, 4.99, 10.62], [10.02, 6.6, 10.76], [4.26, 9.13, 10.91], [6.25, 4.32, 10.46], [8.83, 10.8, 11.44], [7.22, 0.08, 11.56], [9.83, 0.29, 12.1], [9.84, 2.92, 12.15], [6.19, 7.91, 12.27], [2.18, 9.57, 12.55], [3.7, 1.23, 12.78], [1.04, 7.19, 13.01], [3.05, 5.44, 13.17], [7.16, 10.14, 13.4], [1.98, 3.02, 13.41], [0.32, 13.11, 14.02], [5.43, 11.93, 14.02], [8.88, 3.02, 14.63], [3.7, 10.14, 14.64], [7.81, 5.44, 14.86], [9.82, 7.19, 15.02], [7.16, 1.23, 15.26], [8.68, 9.57, 15.49], [4.67, 7.91, 15.77], [1.01, 2.89, 15.89], [1.06, 0.24, 15.97], [3.67, 0.0, 16.46], [2.02, 10.77, 16.62], [4.48, 4.23, 17.01], [6.59, 9.16, 17.1], [0.92, 6.57, 17.26], [6.93, 4.98, 17.35], [2.8, 8.41, 17.61], [7.96, 1.22, 17.69], [3.83, 12.18, 17.96], [9.83, 13.76, 18.04], [4.17, 1.97, 18.2], [6.27, 11.42, 18.29], [8.73, 3.58, 18.69], [7.08, 7.19, 18.84], [9.69, 7.43, 19.33], [9.75, 10.08, 19.41], [6.09, 0.72, 19.53], [2.08, 2.37, 19.81], [3.6, 8.42, 20.04], [0.93, 0.0, 20.28], [2.95, 12.63, 20.44], [7.05, 2.95, 20.66], [1.88, 10.21, 20.67], [0.21, 5.92, 21.28], [5.32, 4.74, 21.28], [8.77, 10.21, 21.9], [3.6, 2.95, 21.91], [7.7, 12.63, 22.13], [9.72, 0.0, 22.29], [7.05, 8.42, 22.52], [8.57, 2.37, 22.76], [4.56, 0.72, 23.03], [0.9, 10.08, 23.15], [0.96, 7.43, 23.24], [3.57, 7.19, 23.73], [1.92, 3.58, 23.88], [4.37, 11.42, 24.27], [6.48, 1.97, 24.37], [0.82, 13.76, 24.53], [6.82, 12.18, 24.61], [2.69, 1.22, 24.87], [7.85, 8.41, 24.96], [3.72, 4.98, 25.22], [9.72, 6.57, 25.3], [4.06, 9.16, 25.47], [6.17, 4.23, 25.56], [8.62, 10.77, 25.95], [6.98, 0.0, 26.1], [9.59, 0.24, 26.6], [9.64, 2.89, 26.68], [5.98, 7.91, 26.8], [1.97, 9.57, 27.08], [3.49, 1.23, 27.31], [0.83, 7.19, 27.55], [2.84, 5.44, 27.7], [6.94, 10.14, 27.93], [1.77, 3.02, 27.94], [0.11, 13.11, 28.55], [5.22, 11.93, 28.55], [8.66, 3.02, 29.16], [3.49, 10.14, 29.17], [7.59, 5.44, 29.4], [9.61, 7.19, 29.55], [6.95, 1.23, 29.79], [8.47, 9.57, 30.02], [4.54, 7.87, 30.14], [0.77, 2.86, 30.43], [0.84, 0.2, 30.55], [3.4, 0.17, 31.23], [1.83, 10.74, 31.19], [4.3, 4.03, 31.17], [6.34, 9.19, 31.58], [0.76, 6.53, 31.8], [6.6, 5.03, 31.81], [2.68, 8.34, 31.92], [7.6, 1.25, 32.31], [3.71, 12.23, 32.32], [9.41, 13.6, 32.49], [3.71, 2.39, 33.24], [6.07, 11.41, 32.84], [8.4, 3.69, 33.21], [6.93, 7.27, 33.41], [9.46, 7.82, 33.47], [9.78, 10.03, 34.81], [5.87, 0.88, 34.35], [1.18, 2.27, 34.4], [3.55, 8.16, 34.29], [0.65, 14.12, 34.61], [2.9, 12.66, 34.91], [6.39, 3.44, 34.91], [2.2, 10.1, 35.09], [4.16, 4.78, 34.72], [7.78, 2.79, 54.04], [10.11, 3.1, 54.62], [4.13, 4.32, 52.65], [6.65, 4.37, 52.6], [7.54, 3.13, 50.63], [6.65, 0.76, 50.66], [4.12, 4.33, 48.71], [6.64, 4.37, 48.71], [7.53, 3.13, 46.76], [6.64, 0.77, 46.76], [4.12, 4.33, 44.82], [6.64, 4.37, 44.82], [7.53, 3.13, 42.87], [6.64, 0.77, 42.87], [4.16, 4.37, 40.93], [6.69, 4.36, 40.9], [7.74, 2.99, 39.06], [6.71, 0.73, 39.05], [4.15, 4.13, 37.22], [6.76, 4.25, 37.24], [7.78, 9.98, 54.04], [10.11, 10.29, 54.62], [4.13, 11.52, 52.65], [6.65, 11.56, 52.6], [7.54, 10.32, 50.63], [6.65, 7.96, 50.66], [4.12, 11.52, 48.71], [6.64, 11.56, 48.71], [7.53, 10.32, 46.76], [6.64, 7.97, 46.76], [4.12, 11.52, 44.82], [6.64, 11.56, 44.82], [7.53, 10.32, 42.87], [6.64, 7.97, 42.87], [4.07, 11.48, 40.96], [6.58, 11.55, 40.95], [7.37, 10.41, 38.9], [6.59, 7.98, 38.9], [4.21, 11.67, 37.33], [6.56, 11.51, 36.86], [0.97, 5.18, 54.04], [3.29, 5.49, 54.62], [7.54, 6.72, 52.65], [10.05, 6.77, 52.6], [0.72, 5.52, 50.63], [10.06, 3.16, 50.66], [7.53, 6.73, 48.71], [10.05, 6.77, 48.71], [0.71, 5.53, 46.76], [10.05, 3.17, 46.76], [7.53, 6.73, 44.82], [10.05, 6.77, 44.82], [0.71, 5.53, 42.87], [10.05, 3.17, 42.87], [7.51, 6.74, 40.91], [10.04, 6.76, 40.89], [0.72, 5.53, 38.92], [10.21, 3.14, 38.93], [7.8, 6.44, 37.47], [10.1, 6.63, 36.88], [0.97, 12.37, 54.04], [3.29, 12.69, 54.62], [7.54, 13.91, 52.65], [10.05, 13.96, 52.6], [0.72, 12.71, 50.63], [10.06, 10.35, 50.66], [7.53, 13.92, 48.71], [10.05, 13.96, 48.71], [0.71, 12.72, 46.76], [10.05, 10.36, 46.76], [7.53, 13.92, 44.82], [10.05, 13.96, 44.82], [0.71, 12.72, 42.87], [10.05, 10.36, 42.87], [7.56, 13.86, 40.98], [10.07, 13.95, 40.9], [0.68, 12.71, 38.9], [9.86, 10.42, 39.04], [7.54, 13.64, 37.32], [9.96, 14.05, 36.96], [4.37, 7.58, 54.04], [6.7, 7.89, 54.62], [0.72, 9.12, 52.65], [3.24, 9.16, 52.6], [4.13, 7.92, 50.63], [3.25, 5.56, 50.66], [0.71, 9.12, 48.71], [3.24, 9.16, 48.71], [4.12, 7.92, 46.76], [3.24, 5.57, 46.76], [0.71, 9.12, 44.82], [3.24, 9.16, 44.82], [4.12, 7.92, 42.87], [3.24, 5.57, 42.87], [0.68, 9.13, 40.91], [3.22, 9.13, 40.93], [4.06, 7.89, 38.91], [3.23, 5.57, 38.97], [0.33, 8.98, 37.23], [2.85, 9.57, 37.48], [4.37, 0.39, 54.04], [6.7, 0.7, 54.62], [0.72, 1.93, 52.65], [3.24, 1.97, 52.6], [4.13, 0.73, 50.63], [3.25, 12.75, 50.66], [0.71, 1.93, 48.71], [3.24, 1.97, 48.71], [4.12, 0.73, 46.76], [3.24, 12.76, 46.76], [0.71, 1.93, 44.82], [3.24, 1.97, 44.82], [4.12, 0.73, 42.87], [3.24, 12.76, 42.87], [0.76, 1.93, 40.94], [3.25, 2.04, 41.02], [4.19, 0.77, 39.17], [3.17, 12.88, 39.13], [1.13, 1.96, 37.07], [3.54, 1.78, 37.16]], "largest_force_eV_per_A": 0.043}, "notes_on_the_results": {"warnings": ["The slab of Ga₇Te₁₀ carries a field, by which its levels are put 0.64 eV lower at the interface than in its middle. The values are less sure for that.", "Alone, the slab of Ga₇Te₁₀ has states deep in its gap, as a face that isn't fully reconstructed does. Its bare levels, the dipole and the work may therefore be far from a real surface's, and so may the line-up where the crystals hardly bond.", "The joined cell has next to no gap in r²SCAN, so the offsets depend on how the states there are filled.", "The joined cell has rearranged, moving an atom of Te in Ga₇Te₁₀ by 1.4 Å, and another search could end elsewhere.", "Alone, the slab of Ga₇Te₁₀ has rearranged, moving an atom of Ga by 1.9 Å. Its bare levels are that slab's, and the work is measured against it."]}, "run_times": ["structure search with the learned potential PET-MAD and D3 (256 atoms): 477 s on 16 vCPUs (Intel Xeon).", "r²SCAN+rVV10 potentials and edges of a bulk crystal in our DFT code, 2 runs (2 to 34 atoms): 5 to 32 s each on 16 vCPUs (Intel Xeon).", "HSE06 band edges of a bulk crystal in our DFT code (34 atoms): 57 s on 60 vCPUs (AMD EPYC).", "HSE06 band edges of a bulk crystal in our DFT code (2 atoms): 6 s on 16 vCPUs (AMD EPYC).", "r²SCAN+rVV10 relaxation of a slab in our DFT code (256 atoms): 1,054 s on 60 vCPUs (AMD EPYC).", "r²SCAN+rVV10 single point of a slab in our DFT code (256 atoms): 637 s on 60 vCPUs (Intel Xeon).", "r²SCAN+rVV10 relaxation of a slab in our DFT code, 2 runs (120 to 136 atoms): 162 to 1,830 s each on 16 vCPUs (Intel Xeon).", "r²SCAN+rVV10 single point of a slab in our DFT code, 2 runs (120 to 136 atoms): 126 to 218 s each on 16 vCPUs (Intel Xeon).", "r²SCAN+rVV10 relaxation of a slab in our DFT code, with no result as it stopped with an error, 2 runs: 532 to 1,130 s each on 16 vCPUs (Intel Xeon).", "r²SCAN+rVV10 single point of a slab in our DFT code, with no result as it stopped with an error, 2 runs: 487 to 542 s each on 16 vCPUs (Intel Xeon)."]}